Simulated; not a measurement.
{"property": "local vibrational modes of a defect", "host": "polar orthorhombic HfO₂", "formula": "HfO2", "defect": "Si on a site of Hf paired with Ta on a site of Hf", "symbol": "Si_Hf–Ta_Hf", "charge": "-1", "space_group_of_the_host": "Pca2_1", "series": ["Local modes of Si on a site of Hf paired with another defect, in polar orthorhombic HfO₂", "Local modes of Si_Hf–Ta_Hf in polar orthorhombic HfO₂, by charge", "Local modes of Si_Hf–Ta_Hf(-1) across hosts"], "method": "Every value is calculated by DFT, and not measured, in the plane-wave PAW program VASP 6.6.1, and is in the meta-GGA r²SCAN unless it's under another method's name. The cell has 96 sites, on the lattice of r²SCAN in our DFT code, with one mean-value k-point, a cutoff of 500 eV and the PAW files Hf_sv_GW, O_GW_new, Si and Ta_sv_GW. Its charge has a uniform background, and its forces no correction for that. Each run began with a rough one in PBEsol, from neutral atoms, whose mismatch in charge can set off a BRMIX warning there. The form and spin that it starts from were the lowest at this charge in HSE06, in a search of many sites, shapes and spins in our DFT code, on an earlier build, in which this charge is stable for some Fermi levels. That leaves out states whose carrier spreads into the host's bands. Such a search misses a lower form in about 4% of cases. r²SCAN relaxed that start, and moved the light atom (Si#1) by ±0.02 Å along three axes. The other force constants began as the perfect supercell's in r²SCAN, with guessed springs for new bonds. Those that a local mode needs were then calculated, by further moves along it, until at least 95% of it lay along calculated moves. That analysis is by our own code. To compare methods, the screened hybrid HSE06 and the GGAs PBEsol and RPBE were each set to relax the defect in that cell, and to move one light atom there along its stiffest axis. All keep that one lattice. Each method's own would change its values. There is no dispersion term, spin–orbit coupling, temperature or zero-point expansion of the lattice.", "lab_check": "For modes of heavier atoms, r²SCAN passed a check against 45 measured lines in semiconductors, with none in an oxide. It found no mode for one. Its harmonic values of the rest were 2.0% off on average and 9% at worst, and its changes between defects in one host were 8% off, with the right sign in 269 of the 270 that were over 3%. HSE06 was about 2% off, and PBEsol and RPBE 3 to 4% too low. Over both H and heavier atoms, 45 isotope shifts were 4.6% off. Most of the measured lines were read in abstracts, reviews and tables, and no mode in a gap of the host's bands was among them.", "known_error": "In 95 defects in oxides, nitrides and other crystals with wide gaps, a cell of about twice this size changed local modes by 0.5% on average and 2.6% at most, but for one that relaxed otherwise. A 2×2×2 k-mesh changed those of about 120 defects by 0.2% on average and 3% at most. Harder PAW files at 950 eV changed 115 defects' modes by 0.5% on average and 7% at most. Moving every atom changed three defects' by at most 0.2%. A mode near a band's edge can count as local in one cell and not in another, and one can be missed if it's weakly localised, above all in a gap, or if it lies mostly on a displaced neighbour. Under 1,000 cm⁻¹ HSE06's values, which come from its forces, are now and then rough. ", "definitions": "A local mode here lies outside the perfect crystal's phonon bands (over 1% above their top, or in a gap and 2.5% clear of them), and has at least 30% of its kinetic energy on the light atoms and their neighbours. The defect's other atoms may have modes of their own, which are given apart, and only where they were calculated and lie over 2% above the bands. The point group is that of the atoms within about 3 Å of the defect, to 0.05 Å. Modes that it makes degenerate are given as one, at their mean, since the cell's shape and its k-points can split them, and can lower the point group too. Wavenumbers are harmonic unless they're called anharmonic, and are for each element's commonest isotope. Whether a mode shows in infrared absorption or Raman scattering isn't calculated. A light atom's force constants and own wavenumbers are with every other atom held, along its three principal axes, and aren't lines of a spectrum. Its quartiles are those of the wavenumbers among which its kinetic energy along that axis is shared once all atoms move. Inside the host's bands these are rough, since they rest mostly on the perfect crystal's force constants, and are no sharp lines. A small v is a vacancy.", "structure_in_r²SCAN": {"shape": "One Si lies 0.50 Å from a 7-fold site of Hf, with 3 O at 1.74 to 1.81 Å. One Ta lies on a 7-fold site of Hf, with 7 O at 1.94 to 2.18 Å. Those two atoms are 3.73 Å apart.", "point_group": "C1", "atoms_Å": {"Si#1": "0.000 0.000 0.000", "O#2": "-0.905 1.377 -0.549", "O#3": "1.591 0.541 -0.643", "O#4": "0.389 0.539 1.688", "Ta#5": "2.460 -2.802 0.033"}, "largest_force_left_eV/Å": 0.01}, "electrons_in_r²SCAN": {"net_spin_μB": 0, "least_gap_within_one_spin_at_the_k_point_eV": 1.24, "energies_of_other_net_spins_above_it_unrelaxed_eV": {"2 μB": 1.31}}, "top_of_the_host's_phonon_bands_in_r²SCAN": "786 cm⁻¹, from the force constants of a perfect cell of 144 sites. Those lack the long-range field of the longest longitudinal optical waves, which may lie higher, or in a gap. Without that field a gap among the optical bands can also close, and a mode in it then isn't listed.", "local_modes": "In r²SCAN none was found about Si#1, whose motion is shared among the host's own modes, or only weakly localised.", "light_atoms_in_r²SCAN": [{"atom": "Si#1", "neighbours_Å": {"O#2": 1.737, "O#3": 1.799, "O#4": 1.814}, "principal_axes": [{"axis": "-0.57 0.81 -0.15", "force_constant_eV/Å²": 20.2, "own_wavenumber_cm⁻¹": 443, "quartiles_cm⁻¹": [310, 380, 500]}, {"axis": "0.68 0.57 0.46", "force_constant_eV/Å²": 16.0, "own_wavenumber_cm⁻¹": 395, "quartiles_cm⁻¹": [320, 380, 430]}, {"axis": "-0.45 -0.16 0.88", "force_constant_eV/Å²": 13.4, "own_wavenumber_cm⁻¹": 361, "quartiles_cm⁻¹": [270, 340, 410]}]}], "own_wavenumber_of_Si#1_along_its_stiffest_axis": {"by_method_cm⁻¹": {"r²SCAN": 443, "HSE06": 439, "PBEsol": 407, "RPBE": 413}, "methods'_range_as_%_of_their_mean": 8.5}, "bonds_by_method_Å": {"mean from Si#1 to O#2 and O#3": {"r²SCAN": 1.768, "HSE06": 1.775, "PBEsol": 1.794, "RPBE": 1.795}}, "host_crystal": {"primitive_cell_Å": ["0.0000 5.0301 0.0000", "0.0000 0.0000 5.0588", "5.2461 0.0000 0.0000"], "supercell_matrices": {"96 sites": [[0, 0, 2], [1, 2, 0], [-2, 0, 1]]}}, "run_times": ["r²SCAN relaxation, force constants and local modes, in VASP, in the small cell (96 atoms): 6,343 s on 16 vCPUs (AMD EPYC).", "HSE06 relaxation and displacements, in VASP, in the small cell (96 atoms): 5,258 s on 32 vCPUs (Intel Xeon).", "PBEsol relaxation and displacements, in VASP, in the small cell (96 atoms): 1,243 s on 16 vCPUs (AMD EPYC).", "RPBE relaxation and displacements, in VASP, in the small cell (96 atoms): 1,661 s on 16 vCPUs (AMD EPYC).", "r²SCAN single point at another spin, in VASP, in the small cell (96 atoms): 326 s on 32 vCPUs (AMD EPYC)."]}